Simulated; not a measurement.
{"series": "Selective deposition: each precursor on a layer of BuCN [pentanenitrile] on bare W(110)", "what_changes": "the precursor", "about": "These values are gathered from the members' own records, and the series may have further members that aren't given here. A pair of members is compared in the methods that have both. The methods disagree on it if two put it in opposite orders, each by more than any stated margin, and it's otherwise too close to tell if one is within that margin. Signs are counted likewise. A percentage is null where the mean size is within the margin. Agreement between methods doesn't show that they're right.", "quantities": [{"quantity": "the whole precursor's adsorption energy on the full layer, in eV", "methods_and_checks": ["Plane-wave PAW DFT on slabs in the DFT code. Learned potentials proposed the structures, r²SCAN+rVV10 converged them, and any other method is a single point on those. Energies have no zero-point terms. Each member has the fastest of its searched reactions, by transition-state theory at 250 °C and 10 Pa, so the sort can change along the series. A product can fall back until its by-product leaves, or until a further step uses it up, which is assumed to take a second. An H atom that splits off an arriving molecule on a metal is assumed not to return. The layer is one packing in a small periodic cell, on an ideal slab, and a missing molecule repeats in every cell. A real layer has a range of gaps, and boundaries and dirt, and can spread aside to make room. A co-reactant can also change it, as by hydrolysing a silane's remaining ligands. So these numbers don't say whether a real film grows. No barrier in a layer has been checked against a measurement. Forty cases on layers were searched again, from another seed and with twice the effort. In r²SCAN+rVV10, 76 bound states moved by 0.06 eV on average (5% of the binding), and three were lower by 0.2 to 0.9 eV. 126 reactions' tops moved by 0.15 eV (13% of their mean distance from the gas's level): 12 were lower by 0.2 to 1.3 eV, and 14 higher by 0.2 to 1.0. So the fastest rate at 250 °C moved over a hundredfold on 17 of 75 faces. Both searches share their potentials and their rules for sites, and can miss the same path. These are calculated steps on ideal slabs, and no forecast of whether or where a film grows, even where the methods agree. A rule that we built on such steps called 22 of 50 published cases of selective deposition rightly (44%), where always saying “no selectivity” gets 25."], "members": [{"member": "Hf(NMe₂)₄ [tetrakis(dimethylamido)hafnium]", "r²SCAN+rVV10": -0.92, "rev-vdW-DF2": -0.77, "optB88-vdW": -1.08}, {"member": "HfCl₄ [hafnium tetrachloride]", "note": "It binds more strongly beyond a barrier to its entry.", "r²SCAN+rVV10": -0.53, "rev-vdW-DF2": -0.45, "optB88-vdW": -0.63}, {"member": "MoCl₅ [molybdenum pentachloride]", "r²SCAN+rVV10": -2.1, "rev-vdW-DF2": -1.54, "optB88-vdW": -1.75}], "agreement": {"margin": 0.1, "all methods": {"on_each_member's_sign": {"agree": 3, "disagree": 0}, "on_each_pair's_order": {"agree": 3, "disagree": 0}}, "rev-vdW-DF2 against r²SCAN+rVV10": {"on_each_member's_sign": {"agree": 3, "disagree": 0}, "on_each_pair's_order": {"agree": 3, "disagree": 0}, "mean_difference": 0.263, "mean_absolute_difference_as_percent_of_the_mean_size": 22.3, "mean_absolute_difference_in_changes_between_members_as_percent_of_their_mean_size": 30.6}, "optB88-vdW against r²SCAN+rVV10": {"on_each_member's_sign": {"agree": 3, "disagree": 0}, "on_each_pair's_order": {"agree": 3, "disagree": 0}, "mean_difference": 0.03, "mean_absolute_difference_as_percent_of_the_mean_size": 17.2, "mean_absolute_difference_in_changes_between_members_as_percent_of_their_mean_size": 32.5}}}, {"quantity": "the energy of the fastest reaction's top on the full layer, from the reactants, in eV", "methods_and_checks": ["Plane-wave PAW DFT on slabs in the DFT code. Learned potentials proposed the structures, r²SCAN+rVV10 converged them, and any other method is a single point on those. Energies have no zero-point terms. Each member has the fastest of its searched reactions, by transition-state theory at 250 °C and 10 Pa, so the sort can change along the series. A product can fall back until its by-product leaves, or until a further step uses it up, which is assumed to take a second. An H atom that splits off an arriving molecule on a metal is assumed not to return. The layer is one packing in a small periodic cell, on an ideal slab, and a missing molecule repeats in every cell. A real layer has a range of gaps, and boundaries and dirt, and can spread aside to make room. A co-reactant can also change it, as by hydrolysing a silane's remaining ligands. So these numbers don't say whether a real film grows. No barrier in a layer has been checked against a measurement. Forty cases on layers were searched again, from another seed and with twice the effort. In r²SCAN+rVV10, 76 bound states moved by 0.06 eV on average (5% of the binding), and three were lower by 0.2 to 0.9 eV. 126 reactions' tops moved by 0.15 eV (13% of their mean distance from the gas's level): 12 were lower by 0.2 to 1.3 eV, and 14 higher by 0.2 to 1.0. So the fastest rate at 250 °C moved over a hundredfold on 17 of 75 faces. Both searches share their potentials and their rules for sites, and can miss the same path. These are calculated steps on ideal slabs, and no forecast of whether or where a film grows, even where the methods agree. A rule that we built on such steps called 22 of 50 published cases of selective deposition rightly (44%), where always saying “no selectivity” gets 25."], "members": [{"member": "Hf(NMe₂)₄ [tetrakis(dimethylamido)hafnium]", "note": "Hf(NMe₂)₄ → C₈H₂₃HfN₄* + H*, by C–H scission. Its product has a HfC₈H₂₃N₄ with no bond to the face or the layer. Whether that would stay wasn't calculated.", "r²SCAN+rVV10": 0.22, "rev-vdW-DF2": 0.35, "optB88-vdW": 0.06}, {"member": "HfCl₄ [hafnium tetrachloride]", "note": "HfCl₄ → HfCl₃* + Cl*. Its top is a constrained structure, and no saddle.", "r²SCAN+rVV10": -0.3, "rev-vdW-DF2": -0.13, "optB88-vdW": -0.31}, {"member": "MoCl₅ [molybdenum pentachloride]", "note": "MoCl₅ → its products* (Mo–Cl parted). It's taken to have no barrier, which DFT didn't test."}], "agreement": {"margin": 0.1, "all methods": {"on_each_member's_sign": {"agree": 1, "disagree": 0, "too_close_to_tell": 1}, "on_each_pair's_order": {"agree": 1, "disagree": 0}}, "rev-vdW-DF2 against r²SCAN+rVV10": {"on_each_member's_sign": {"agree": 2, "disagree": 0}, "on_each_pair's_order": {"agree": 1, "disagree": 0}, "mean_difference": 0.15, "mean_absolute_difference_as_percent_of_the_mean_size": 57.7, "mean_absolute_difference_in_changes_between_members_as_percent_of_their_mean_size": 7.7}, "optB88-vdW against r²SCAN+rVV10": {"on_each_member's_sign": {"agree": 1, "disagree": 0, "too_close_to_tell": 1}, "on_each_pair's_order": {"agree": 1, "disagree": 0}, "mean_difference": -0.085, "mean_absolute_difference_as_percent_of_the_mean_size": 32.7, "mean_absolute_difference_in_changes_between_members_as_percent_of_their_mean_size": 28.8}}}, {"quantity": "the whole precursor's adsorption energy on the layer with one molecule missing, in eV", "methods_and_checks": ["Plane-wave PAW DFT on slabs in the DFT code. Learned potentials proposed the structures, r²SCAN+rVV10 converged them, and any other method is a single point on those. Energies have no zero-point terms. Each member has the fastest of its searched reactions, by transition-state theory at 250 °C and 10 Pa, so the sort can change along the series. A product can fall back until its by-product leaves, or until a further step uses it up, which is assumed to take a second. An H atom that splits off an arriving molecule on a metal is assumed not to return. The layer is one packing in a small periodic cell, on an ideal slab, and a missing molecule repeats in every cell. A real layer has a range of gaps, and boundaries and dirt, and can spread aside to make room. A co-reactant can also change it, as by hydrolysing a silane's remaining ligands. So these numbers don't say whether a real film grows. No barrier in a layer has been checked against a measurement. Forty cases on layers were searched again, from another seed and with twice the effort. In r²SCAN+rVV10, 76 bound states moved by 0.06 eV on average (5% of the binding), and three were lower by 0.2 to 0.9 eV. 126 reactions' tops moved by 0.15 eV (13% of their mean distance from the gas's level): 12 were lower by 0.2 to 1.3 eV, and 14 higher by 0.2 to 1.0. So the fastest rate at 250 °C moved over a hundredfold on 17 of 75 faces. Both searches share their potentials and their rules for sites, and can miss the same path. These are calculated steps on ideal slabs, and no forecast of whether or where a film grows, even where the methods agree. A rule that we built on such steps called 22 of 50 published cases of selective deposition rightly (44%), where always saying “no selectivity” gets 25."], "members": [{"member": "Hf(NMe₂)₄ [tetrakis(dimethylamido)hafnium]", "r²SCAN+rVV10": -1.06, "rev-vdW-DF2": -0.89, "optB88-vdW": -1.19}, {"member": "HfCl₄ [hafnium tetrachloride]", "r²SCAN+rVV10": -2.48, "rev-vdW-DF2": -2.15, "optB88-vdW": -2.17}, {"member": "MoCl₅ [molybdenum pentachloride]", "r²SCAN+rVV10": -4.79, "rev-vdW-DF2": -4.36, "optB88-vdW": -4.27}], "agreement": {"margin": 0.1, "all methods": {"on_each_member's_sign": {"agree": 3, "disagree": 0}, "on_each_pair's_order": {"agree": 3, "disagree": 0}}, "rev-vdW-DF2 against r²SCAN+rVV10": {"on_each_member's_sign": {"agree": 3, "disagree": 0}, "on_each_pair's_order": {"agree": 3, "disagree": 0}, "mean_difference": 0.31, "mean_absolute_difference_as_percent_of_the_mean_size": 11.2, "mean_absolute_difference_in_changes_between_members_as_percent_of_their_mean_size": 7.0}, "optB88-vdW against r²SCAN+rVV10": {"on_each_member's_sign": {"agree": 3, "disagree": 0}, "on_each_pair's_order": {"agree": 3, "disagree": 0}, "mean_difference": 0.233, "mean_absolute_difference_as_percent_of_the_mean_size": 11.5, "mean_absolute_difference_in_changes_between_members_as_percent_of_their_mean_size": 17.4}}}]}